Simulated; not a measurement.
{"formula": "Ra2NH", "space_group": "P-3m1", "property": "orbital make-up of the electronic states", "method": {"name": "r²SCAN+rVV10, with Löwdin's projections of the states", "program": "our DFT code", "known_error": "In our tests on 61 crystals, our DFT code and VASP agreed within 0.05 eV on a centre and 1 point on a share nine times in ten, but another choice of orbitals often changes a share by 10 to 60% of itself, and typically moves a centre by 0.1 eV, or by 0.3 for an early metal's d and 0.7 for a metal's p."}, "notes": ["Our DFT code projects the states on free atoms' orbitals, made orthogonal by Löwdin's method, and our own script averages over energy, so counts and shares are approximate.", "A shell's centre is the mean energy of the middle 80% of its filled states, over all its element's atoms, and its marks are the means around their 10% and 90% points. Its count includes its share of the bonds, so a formally empty shell has one too.", "What a shell has below the lowest energy that is counted, as in the 2s bands of N, O and F, is left out, so its count can be short.", "Energies are from the valence-band top, and states are counted down to −12 eV. A shell may have gaps between its marks, so its centre is a mean and needn't be a level. Weight in a distant band can pull a mark far out, and the centre too.", "The shares of the highest filled and the lowest empty state are means over any states that are degenerate with them. Those within 0.3 eV can differ, since a flatter band nearby can outweigh that state.", "The empty d shell of Ra is projected on for the shares, and not for the counts.", "The d shell of Ra is wide enough to take in part of the neighbours' states, so its weight in the filled states can be too high.", "The values leave out spin–orbit coupling.", "The remaining notes are on the crystal's structure and ground state.", "Nearly all the compounds of Ra from which the hull is built are copies of like elements' compounds, so a missing competing phase is likelier than usual.", "The gap in r²SCAN+rVV10 is typically 20 to 30% too narrow, by our tests."], "caution": "Some of these results are doubtful; see the notes after them.", "values": {"filled_shells": {"N 2p": {"electrons_per_atom": 4.8, "centre_eV": -0.51, "lower_mark_eV": -2.1, "upper_mark_eV": -0.2}, "H 1s": {"electrons_per_atom": 1.7, "centre_eV": -2.66, "lower_mark_eV": -3.4, "upper_mark_eV": -1.4}}, "shares_within_0.3_eV_of_the_valence_band_top_percent": {"N 2p": 67, "Ra 6d": 21, "H 1s": 3, "the rest": 9}, "shares_within_0.3_eV_of_the_conduction_band_bottom_percent": {"Ra 6d": 49, "N 2p": 3, "H 1s": 1, "the rest": 47}, "shares_of_the_highest_filled_state_percent": {"N 2p": 61, "H 1s": 16, "Ra 6d": 10, "the rest": 12}, "shares_of_the_lowest_empty_state_percent": {"Ra 6d": 50, "the rest": 50}}, "structure": {"cell": {"a": 4.019, "c": 7.049}, "sites": [["Ra", "2d", "1/3", "2/3", 0.2249], ["N", "1a", 0, 0, 0], ["H", "1b", 0, 0, 0.5]], "relaxed_in": "r²SCAN+rVV10", "starting_structure": "a guess, made by putting other elements into another crystal's structure, with its cell estimated from like compounds, by learned potentials and a fit to DFT's volumes"}, "ground_state": {"method": "r²SCAN+rVV10", "program": "our DFT code", "energy_above_hull_meV_per_atom": 0, "magnetic_order": "none"}, "notes_on_the_results": {"notes": ["The rest of the states lies in shells that aren't named, such as most elements' outer s, or in no orbital, as between the atoms. At the conduction-band bottom it is so large that the named shells are a poor description. Most metals' empty p shells aren't projected on, so their neighbours' counts and shares take in part of that weight."]}, "run_times": {"this_property": ["Our DFT code, r²SCAN+rVV10 single point with density of states, 2 runs (4 atoms, 196 k-points, 2,048-point k-mesh for the density of states): 19 to 36 s each on 4 vCPUs (Intel Xeon).", "Of these, the runs added for the analysis of the shells (methods run: r²SCAN+rVV10) used 2.4 vCPU-minutes.", "Of these, the runs added for the analysis of the band edges (methods run: r²SCAN+rVV10) used 76 vCPU-seconds.", "A calculation may also rest on runs that weren't added for it."]}}